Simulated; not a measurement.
{"formula": "Cu8Zn2Ga", "space_group": "C2/m", "property": "plasma frequency and Fermi velocity", "method": {"name": "r²SCAN", "program": "The DFT code and BoltzTraP2 26.3.1", "known_error": "In our tests on 28 metals, its plasma frequencies missed the measured ones by 13% in the median and were mostly too high, most of all in the magnets Fe and FeSn, at 1.7 and 2.6 times the measured."}, "notes": ["The sums over the Fermi surface are at 300 K, without spin–orbit coupling. The plasma frequency is Drude's, unscreened. All electrons are taken to have one mean free path λ, which isn't calculated. Correlations that make electrons heavier are left out."], "caution": "Some of these results are doubtful; see the notes after them.", "values": {"plasma_frequency_eV": 8.27, "rms_fermi_velocity_1e5_m_per_s": 10.8, "resistivity_times_mean_free_path_1e-16_ohm_m2": 8.04, "lowest_plasma_frequency_eV": 7.94, "highest_plasma_frequency_eV": 8.5, "resistivity_times_mean_free_path_along_best_axis_1e-16_ohm_m2": 7.65, "resistivity_times_mean_free_path_along_worst_axis_1e-16_ohm_m2": 8.75}, "structure": {"cell": {"a": 13.018, "b": 3.673, "c": 5.777, "beta": 106.21}, "sites": [["Cu", "4i", 0.0903, 0, 0.452], ["Cu", "4i", 0.181, 0, 0.9119], ["Cu", "4i", 0.3624, 0, 0.8174], ["Cu", "4i", 0.4556, 0, 0.2764], ["Zn", "4i", 0.2764, 0, 0.3583], ["Ga", "2a", 0, 0, 0]], "relaxed_in": "r²SCAN", "starting_structure": "a guess, made by putting other elements into a known structure and scaling its cell"}, "ground_state": {"method": "r²SCAN", "program": "dft", "energy_above_hull_meV_per_atom": 8, "magnetic_order": "none"}, "notes_on_the_results": {"notes": ["The plasma frequency is 8.50 eV at 15° from the normal to the bc plane, 8.37 along b and 7.94 at 15° from c, with a root mean square of 8.27. On their own k-mesh, these sums have 0.27 states per eV and atom at the Fermi level.", "The resistivity times λ is 7.65 × 10⁻¹⁶ Ω m² at 12° from the normal to the bc plane, 7.81 along b and 8.75 at 12° from c, with a harmonic mean of 8.04.", "A check of the slopes at some points suggests that the interpolation makes the plasma frequency about 3% too low."]}, "run_times": {"this_property": ["r²SCAN single point with band energies, 25 runs (11 atoms, 405 k-points): from 12 s (bands at 168 k-points) to 30 s (bands at 825 k-points) on 16 vCPUs (AMD EPYC), summing to 9.1 min.", "BoltzTraP2, band interpolation and Boltzmann transport, 3 runs (11 atoms): from 17 s (6 bands, 168 irreducible k-points) to 23 s (7 bands, 1,217 irreducible k-points) on 4 vCPUs (AMD EPYC), summing to 57 s.", "BoltzTraP2, band interpolation and Boltzmann transport, 2 runs (11 atoms, 7 bands): 37 s (3,724 irreducible k-points) and 6.3 min (9,898 irreducible k-points) on 32 vCPUs (AMD EPYC).", "Together these used 6.2 vCPU-hours."]}}